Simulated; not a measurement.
{"formula": "V2S", "space_group": "P4/nmm", "property": "orbital make-up of the electronic states", "method": {"name": "r²SCAN+rVV10, with Löwdin's projections of the states", "program": "our DFT code", "known_error": "In our tests on 61 crystals, our DFT code and VASP agreed within 0.05 eV on a centre and 1 point on a share nine times in ten, but another choice of orbitals often changes a share by 10 to 60% of itself, and typically moves a centre by 0.1 eV, or by 0.3 for an early metal's d and 0.7 for a metal's p."}, "notes": ["Our DFT code projects the states on free atoms' orbitals, made orthogonal by Löwdin's method, and our own script averages over energy, so counts and shares are approximate.", "A shell's centre is the mean energy of the middle 80% of its filled states, over all its element's atoms, and its marks are the means around their 10% and 90% points. Its count includes its share of the bonds, so a formally empty shell has one too.", "Energies are from the Fermi level, and states are counted down to −17 eV. A shell may have gaps between its marks, so its centre is a mean and needn't be a level. Weight in a distant band can pull a mark far out, and the centre too.", "Densities of states are of both spins, and are converged to about 5%, except beside narrow peaks and in dips. Those at the Fermi level are averaged over about 0.1 eV, so beside a steep edge they take in its tail.", "The rest of the states lies in shells that aren't named, such as most elements' outer s, or in no orbital, as between the atoms. Most metals' empty p shells aren't projected on, so their neighbours' counts and shares take in part of that weight."], "caution": "The crystal's structure or ground state is in some doubt; see the notes after the results.", "structure": {"origin_choice": 2, "cell": {"a": 3.075, "c": 9.043}, "sites": [["V", "2c", 0.25, 0.25, 0.0757], ["V", "2c", 0.25, 0.25, 0.7545], ["S", "2c", 0.25, 0.25, 0.3511]], "relaxed_in": "r²SCAN+rVV10", "starting_structure": "a guess, made by putting other elements into a structure that a learned potential had relaxed, and scaling its cell"}, "values": {"filled_shells": {"V 3d": {"electrons_per_atom": 4.0, "centre_eV": -2.01, "lower_mark_eV": -5.1, "upper_mark_eV": -0.6}, "S 3p": {"electrons_per_atom": 4.5, "centre_eV": -5.15, "lower_mark_eV": -7.1, "upper_mark_eV": -2.6}}, "states_at_the_fermi_level_per_eV_per_atom": 0.57, "mean_states_per_eV_per_atom_in_ranges_from_the_fermi_level": {"−1.5 to 0 eV": 0.8, "−0.3 to 0 eV": 0.45, "0 to 0.3 eV": 0.82, "0 to 1.5 eV": 1.02}, "shares_at_the_fermi_level_percent": {"V 3d": 86, "S 3p": 8, "the rest": 6}, "states_at_the_fermi_level_per_eV_per_atom_of_its_element": {"V 3d": 0.73, "S 3p": 0.14}}, "ground_state": {"method": "r²SCAN+rVV10", "program": "our DFT code", "energy_above_hull_meV_per_atom": 151, "magnetic_order": "antiferromagnetic", "kind_of_order_is_decided_in_this_method": false}, "notes_on_the_results": {"notes": ["Within 1.5 eV of the Fermi level the density of states, per eV and atom and averaged over about 0.1 eV, is highest (1.65) at +1.35 eV. Within 1.5 eV of the Fermi level it is lowest (0.41) at −0.45 eV.", "The remaining notes are on the crystal's structure and ground state.", "The magnetic order is undecided, since the lowest states are too close to rank with confidence. DFT often gives a metal weak moments that the real one lacks, so this one's may not be real."]}, "run_times": {"this_property": ["Our DFT code, r²SCAN+rVV10 single point with density of states (12 atoms, 432 k-points, 1,764-point k-mesh for the density of states, spin-polarised): 37 s on 16 vCPUs (AMD EPYC)."]}}